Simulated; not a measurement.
{"series": "On β-ZrF₄(100), one Zr atom takes one CO after another", "what_changes": "their number", "about": "These values are gathered from the members' own records, and the series may have further members that aren't given here. A pair of members is compared in the methods that have both. The methods disagree on it if two put it in opposite orders, each by more than any stated margin, and it's otherwise too close to tell if one is within that margin. Signs are counted likewise. A percentage is null where the mean size is within the margin. Agreement between methods doesn't show that they're right.", "quantities": [{"quantity": "the energy to take up the last ligand, in eV", "methods_and_checks": ["A model of a step in thermal atomic layer etching. Materials and reagents are varied systematically, so this pair needn't be a known or workable etch. Each value is the energy of its equation's right side less the left, so a large positive one is a very unfavourable step. What isn't in square brackets is a gas. Each gas is the one written molecule, though some would condense or form dimers, as those of Al and Ga do strongly. Plane-wave PAW DFT, with no zero-point terms. Learned potentials proposed the structures, r²SCAN+rVV10 converged them, and any other method is a single point on those. RPBE has no dispersion term, so can put a state that dispersion binds, as it does a large adsorbed molecule, far too high. This sort of step hasn't been checked against measurements on surfaces. With two or more ligands on the atom, one search alone can miss a far lower form. "], "members": [{"member": "1", "note": "[surface] + CO → [Zr with 1 CO].", "r²SCAN+rVV10": -0.49, "HSE06-D3(BJ)": -0.41, "rev-vdW-DF2": -0.35, "RPBE": 0.14, "ωB97M-V": -0.44}, {"member": "2", "note": "[Zr with 1 CO] + CO → [Zr with 2 CO].", "r²SCAN+rVV10": -0.39, "HSE06-D3(BJ)": -0.24, "rev-vdW-DF2": -0.24, "RPBE": 0.36, "ωB97M-V": -0.31}], "agreement": {"margin": 0.03, "all methods but RPBE": {"on_each_member's_sign": {"agree": 2, "disagree": 0}, "on_each_pair's_order": {"agree": 1, "disagree": 0}}, "all methods": {"on_each_member's_sign": {"agree": 0, "disagree": 2}, "on_each_pair's_order": {"agree": 1, "disagree": 0}}, "HSE06-D3(BJ) against r²SCAN+rVV10": {"on_each_member's_sign": {"agree": 2, "disagree": 0}, "on_each_pair's_order": {"agree": 1, "disagree": 0}, "mean_difference": 0.115, "mean_absolute_difference_as_percent_of_the_mean_size": 26.1, "mean_absolute_difference_in_changes_between_members_as_percent_of_their_mean_size": 70.0}, "rev-vdW-DF2 against r²SCAN+rVV10": {"on_each_member's_sign": {"agree": 2, "disagree": 0}, "on_each_pair's_order": {"agree": 1, "disagree": 0}, "mean_difference": 0.145, "mean_absolute_difference_as_percent_of_the_mean_size": 33.0, "mean_absolute_difference_in_changes_between_members_as_percent_of_their_mean_size": 10.0}, "ωB97M-V against r²SCAN+rVV10": {"on_each_member's_sign": {"agree": 2, "disagree": 0}, "on_each_pair's_order": {"agree": 1, "disagree": 0}, "mean_difference": 0.065, "mean_absolute_difference_as_percent_of_the_mean_size": 14.8, "mean_absolute_difference_in_changes_between_members_as_percent_of_their_mean_size": 30.0}, "RPBE against r²SCAN+rVV10": {"on_each_member's_sign": {"agree": 0, "disagree": 2}, "on_each_pair's_order": {"agree": 1, "disagree": 0}, "mean_difference": 0.69, "mean_absolute_difference_as_percent_of_the_mean_size": 156.8, "mean_absolute_difference_in_changes_between_members_as_percent_of_their_mean_size": 120.0}}}, {"quantity": "the energy for the atom to leave with its ligands, in eV", "methods_and_checks": ["A model of a step in thermal atomic layer etching. Materials and reagents are varied systematically, so this pair needn't be a known or workable etch. Each value is the energy of its equation's right side less the left, so a large positive one is a very unfavourable step. What isn't in square brackets is a gas. Each gas is the one written molecule, though some would condense or form dimers, as those of Al and Ga do strongly. Plane-wave PAW DFT, with no zero-point terms. Learned potentials proposed the structures, r²SCAN+rVV10 converged them, and any other method is a single point on those. RPBE has no dispersion term, so can put a state that dispersion binds, as it does a large adsorbed molecule, far too high. This sort of step hasn't been checked against measurements on surfaces. With two or more ligands on the atom, one search alone can miss a far lower form. "], "members": [{"member": "1", "note": "[Zr with 1 CO] → [vacancy] + ZrF₄(CO).", "r²SCAN+rVV10": 3.6, "HSE06-D3(BJ)": 3.22, "rev-vdW-DF2": 2.65, "RPBE": 0.4, "ωB97M-V": 3.63}, {"member": "2", "note": "[Zr with 2 CO] → [vacancy] + ZrF₄(CO)₂.", "r²SCAN+rVV10": 3.71, "HSE06-D3(BJ)": 3.22, "rev-vdW-DF2": 2.68, "RPBE": 0.01, "ωB97M-V": 3.7}], "agreement": {"margin": 0.03, "all methods but RPBE": {"on_each_member's_sign": {"agree": 2, "disagree": 0}, "on_each_pair's_order": {"agree": 0, "disagree": 0, "too_close_to_tell": 1}}, "all methods": {"on_each_member's_sign": {"agree": 1, "disagree": 0, "too_close_to_tell": 1}, "on_each_pair's_order": {"agree": 0, "disagree": 1}}, "HSE06-D3(BJ) against r²SCAN+rVV10": {"on_each_member's_sign": {"agree": 2, "disagree": 0}, "on_each_pair's_order": {"agree": 0, "disagree": 0, "too_close_to_tell": 1}, "mean_difference": -0.435, "mean_absolute_difference_as_percent_of_the_mean_size": 11.9, "mean_absolute_difference_in_changes_between_members_as_percent_of_their_mean_size": 100.0}, "rev-vdW-DF2 against r²SCAN+rVV10": {"on_each_member's_sign": {"agree": 2, "disagree": 0}, "on_each_pair's_order": {"agree": 0, "disagree": 0, "too_close_to_tell": 1}, "mean_difference": -0.99, "mean_absolute_difference_as_percent_of_the_mean_size": 27.1, "mean_absolute_difference_in_changes_between_members_as_percent_of_their_mean_size": 72.7}, "ωB97M-V against r²SCAN+rVV10": {"on_each_member's_sign": {"agree": 2, "disagree": 0}, "on_each_pair's_order": {"agree": 1, "disagree": 0}, "mean_difference": 0.01, "mean_absolute_difference_as_percent_of_the_mean_size": 0.5, "mean_absolute_difference_in_changes_between_members_as_percent_of_their_mean_size": 36.4}, "RPBE against r²SCAN+rVV10": {"on_each_member's_sign": {"agree": 1, "disagree": 0, "too_close_to_tell": 1}, "on_each_pair's_order": {"agree": 0, "disagree": 1}, "mean_difference": -3.45, "mean_absolute_difference_as_percent_of_the_mean_size": 94.4, "mean_absolute_difference_in_changes_between_members_as_percent_of_their_mean_size": 454.5}}}, {"quantity": "the energy of the whole removal from this site, in eV", "methods_and_checks": ["A model of a step in thermal atomic layer etching. Materials and reagents are varied systematically, so this pair needn't be a known or workable etch. Each value is the energy of its equation's right side less the left, so a large positive one is a very unfavourable step. What isn't in square brackets is a gas. Each gas is the one written molecule, though some would condense or form dimers, as those of Al and Ga do strongly. Plane-wave PAW DFT, with no zero-point terms. Learned potentials proposed the structures, r²SCAN+rVV10 converged them, and any other method is a single point on those. RPBE has no dispersion term, so can put a state that dispersion binds, as it does a large adsorbed molecule, far too high. This sort of step hasn't been checked against measurements on surfaces. With two or more ligands on the atom, one search alone can miss a far lower form. "], "members": [{"member": "1", "note": "[surface] + CO → [vacancy] + ZrF₄(CO).", "r²SCAN+rVV10": 3.11, "HSE06-D3(BJ)": 2.8, "rev-vdW-DF2": 2.29, "RPBE": 0.55, "ωB97M-V": 3.19}, {"member": "2", "note": "[surface] + 2 CO → [vacancy] + ZrF₄(CO)₂.", "r²SCAN+rVV10": 2.83, "HSE06-D3(BJ)": 2.57, "rev-vdW-DF2": 2.08, "RPBE": 0.51, "ωB97M-V": 2.95}], "agreement": {"margin": 0.03, "all methods but RPBE": {"on_each_member's_sign": {"agree": 2, "disagree": 0}, "on_each_pair's_order": {"agree": 1, "disagree": 0}}, "all methods": {"on_each_member's_sign": {"agree": 2, "disagree": 0}, "on_each_pair's_order": {"agree": 1, "disagree": 0}}, "HSE06-D3(BJ) against r²SCAN+rVV10": {"on_each_member's_sign": {"agree": 2, "disagree": 0}, "on_each_pair's_order": {"agree": 1, "disagree": 0}, "mean_difference": -0.285, "mean_absolute_difference_as_percent_of_the_mean_size": 9.6, "mean_absolute_difference_in_changes_between_members_as_percent_of_their_mean_size": 17.9}, "rev-vdW-DF2 against r²SCAN+rVV10": {"on_each_member's_sign": {"agree": 2, "disagree": 0}, "on_each_pair's_order": {"agree": 1, "disagree": 0}, "mean_difference": -0.785, "mean_absolute_difference_as_percent_of_the_mean_size": 26.4, "mean_absolute_difference_in_changes_between_members_as_percent_of_their_mean_size": 25.0}, "ωB97M-V against r²SCAN+rVV10": {"on_each_member's_sign": {"agree": 2, "disagree": 0}, "on_each_pair's_order": {"agree": 1, "disagree": 0}, "mean_difference": 0.1, "mean_absolute_difference_as_percent_of_the_mean_size": 3.4, "mean_absolute_difference_in_changes_between_members_as_percent_of_their_mean_size": 14.3}, "RPBE against r²SCAN+rVV10": {"on_each_member's_sign": {"agree": 2, "disagree": 0}, "on_each_pair's_order": {"agree": 1, "disagree": 0}, "mean_difference": -2.44, "mean_absolute_difference_as_percent_of_the_mean_size": 82.2, "mean_absolute_difference_in_changes_between_members_as_percent_of_their_mean_size": 85.7}}}, {"quantity": "the energy of the whole removal from the bulk crystal, in eV", "methods_and_checks": ["A model of a step in thermal atomic layer etching. Materials and reagents are varied systematically, so this pair needn't be a known or workable etch. Each value is the energy of its equation's right side less the left, so a large positive one is a very unfavourable step. What isn't in square brackets is a gas. Each gas is the one written molecule, though some would condense or form dimers, as those of Al and Ga do strongly. Plane-wave PAW DFT, with no zero-point terms. Learned potentials proposed the structures, r²SCAN+rVV10 converged them, and any other method is a single point on those. RPBE has no dispersion term, so can put a state that dispersion binds, as it does a large adsorbed molecule, far too high. This sort of step hasn't been checked against measurements on surfaces. With two or more ligands on the atom, one search alone can miss a far lower form. "], "members": [{"member": "1", "note": "[Zr's share of the crystal] + CO → ZrF₄(CO).", "r²SCAN+rVV10": 2.25, "HSE06-D3(BJ)": 1.99, "rev-vdW-DF2": 1.62, "RPBE": 0.27, "ωB97M-V": 2.32}, {"member": "2", "note": "[Zr's share of the crystal] + 2 CO → ZrF₄(CO)₂.", "r²SCAN+rVV10": 1.97, "HSE06-D3(BJ)": 1.76, "rev-vdW-DF2": 1.41, "RPBE": 0.24, "ωB97M-V": 2.08}], "agreement": {"margin": 0.03, "all methods but RPBE": {"on_each_member's_sign": {"agree": 2, "disagree": 0}, "on_each_pair's_order": {"agree": 1, "disagree": 0}}, "all methods": {"on_each_member's_sign": {"agree": 2, "disagree": 0}, "on_each_pair's_order": {"agree": 0, "disagree": 0, "too_close_to_tell": 1}}, "HSE06-D3(BJ) against r²SCAN+rVV10": {"on_each_member's_sign": {"agree": 2, "disagree": 0}, "on_each_pair's_order": {"agree": 1, "disagree": 0}, "mean_difference": -0.235, "mean_absolute_difference_as_percent_of_the_mean_size": 11.1, "mean_absolute_difference_in_changes_between_members_as_percent_of_their_mean_size": 17.9}, "rev-vdW-DF2 against r²SCAN+rVV10": {"on_each_member's_sign": {"agree": 2, "disagree": 0}, "on_each_pair's_order": {"agree": 1, "disagree": 0}, "mean_difference": -0.595, "mean_absolute_difference_as_percent_of_the_mean_size": 28.2, "mean_absolute_difference_in_changes_between_members_as_percent_of_their_mean_size": 25.0}, "ωB97M-V against r²SCAN+rVV10": {"on_each_member's_sign": {"agree": 2, "disagree": 0}, "on_each_pair's_order": {"agree": 1, "disagree": 0}, "mean_difference": 0.09, "mean_absolute_difference_as_percent_of_the_mean_size": 4.3, "mean_absolute_difference_in_changes_between_members_as_percent_of_their_mean_size": 14.3}, "RPBE against r²SCAN+rVV10": {"on_each_member's_sign": {"agree": 2, "disagree": 0}, "on_each_pair's_order": {"agree": 0, "disagree": 0, "too_close_to_tell": 1}, "mean_difference": -1.85, "mean_absolute_difference_as_percent_of_the_mean_size": 87.9, "mean_absolute_difference_in_changes_between_members_as_percent_of_their_mean_size": 89.3}}}]}